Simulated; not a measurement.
{"material": "C2/c Ta₂O₅(110) on Cm AlGa₃N₄(010) [wurtzite (11-20)]", "family": "junctions of semiconductors and insulators", "design": {"substrate": "AlGa3N4", "film": "Ta2O5", "fit": 1}, "method": "One abrupt interface between two stoichiometric slabs in vacuum, at 0 K, with the film strained to the substrate. Indices are on the axes of each space group's standard setting. Each crystal was relaxed beforehand in r²SCAN+rVV10 in VASP. The learned potential PET-MAD ranked its faces and endings, and with D3 chose the arrangement, and but for magnetic metals and some other magnets set the film's thinning and inner displacements and each slab's far face, which DFT holds as they are. r²SCAN+rVV10 in our DFT code (PAW, 480 eV, dipole correction) relaxed up to 6 Å on each side of the interface, and the same atoms of each slab alone, for up to three pairs of endings. The values are those of the pair with the highest work of separation less the cost of its two cuts, which is the potential's less what the bare slabs gain in DFT. Band edges are those of the unstrained bulk crystals in HSE06, plus any spin–orbit shift from r²SCAN in VASP, lined up by the atoms' potentials in each slab's middle, and followed to the interface along any field there.", "check_against_measurements": {"summary": "The valence offsets were compared with published measurements on 103 pairs, whatever face was measured, and the conduction offsets on 40, many of them derived from measured gaps. They were 0.91 and 0.93 eV off (root mean square). Half of the valence offsets were within 0.38 eV, but 19 missed by over 1 eV, and the worst by 3.9 eV. Sorted afterwards, those with a face that is said to be made neutral by a partly filled plane, or with a warning of a field, did no better than predicting no change, and those with a gap of over 6 eV were about 1.2 eV off. The work and the dipole are unchecked. About a fifth of the library was added after this comparison: most of its magnets, ordered alloys and semimetals, every crystal of over 24 atoms, and those with Pr, Nd or a noble gas.", "properties": {"valence offset": {"bar": "missed, with a mean error in a change of 0.92 eV, against a bar of 0.35 and 1.76 for predicting no change", "least_change_taken_as_resolved": "0.95 eV"}, "conduction offset": {"bar": "missed, with a mean error in a change of 0.70 eV, against a bar of 0.35 and 1.42 for predicting no change", "least_change_taken_as_resolved": "0.95 eV"}}}, "known_limit": "Our DFT code often warns that a k-mesh, which is shifted off Γ, lacks the crystal's symmetry. For 107 bulk crystals with that warning, the HSE06 gaps were within 0.1 eV of VASP's. Its effect on the slabs is untested.", "warnings": ["AlGa₃N₄ is a small ordered cell, which stands for a crystal whose mixed atoms are usually disordered. Its gap and band edges may differ from a random one's by a few tenths of an eV.", "This is the B form of Ta₂O₅, which is made under pressure, and not the form of usual films.", "Nothing tests how far the two crystals would react in time, or whether this interface could be grown. Other faces, endings or oxygen contents can give very different values."], "caution": "Some of these results are doubtful; see the notes after them.", "substrate": {"formula": "AlGa3N4", "space_group": "Cm", "lattice_lengths_A": [11.642, 3.161, 5.475], "face": "(010)", "cells_in_the_ending": 1, "outer_planes_before_relaxing": "AlGa₃N₄, AlGa₃N₄ at 1.6 Å", "on_the_relaxed_bare_face": "each element's outermost atom lies at a depth of 0.0 Å for N, 0.2 Å for Ga and 0.3 Å for Al", "hse06_gap_eV": 3.73, "r2scan_rvv10_gap_without_spin_orbit_coupling_eV": 2.87, "spin_orbit_coupling_included": true, "bare_ionisation_energy_eV": 6.68, "bare_electron_affinity_eV": 2.95}, "film": {"formula": "Ta2O5", "space_group": "C2/c", "lattice_lengths_A": [12.798, 4.838, 5.511], "face": "(110)", "cells_in_the_ending": 1, "outer_planes_before_relaxing": "TaO₂, O₂ at 1.0 Å, TaO at 1.4 Å, TaO at 2.2 Å", "on_the_relaxed_bare_face": "each element's outermost atom lies at a depth of 0.0 Å for O and 1.5 Å for Ta", "note": "The lattice lengths are the unstrained crystal's, and the bare levels the strained film's.", "hse06_gap_eV": 4.69, "r2scan_rvv10_gap_without_spin_orbit_coupling_eV": 3.68, "spin_orbit_coupling_included": true, "bare_ionisation_energy_eV": 8.46, "bare_electron_affinity_eV": 3.77}, "fit": "3 cells of Ta₂O₅(110) on 2 of AlGa₃N₄(010), with [001] along [001], in 112.5 Å² and 360 atoms; the film is strained by +3.8% and −1.4% in the plane and −1.1% along its normal", "values": {"valence_offset_eV": -1.93, "conduction_offset_eV": -0.98, "work_of_separation_J_per_m2": 1.54, "shortest_distance_across_A": 1.8, "interface_dipole_eV": -0.16, "alignment": "staggered (type II), with the lower conduction edge in Ta₂O₅ and the higher valence edge in AlGa₃N₄"}, "standard_errors": {}, "definitions": {"valence_offset_eV": "The film's valence edge less the substrate's.", "conduction_offset_eV": "The film's conduction edge less the substrate's.", "work_of_separation_J_per_m2": "The energy to part the interface into two relaxed slabs, with the film still strained.", "shortest_distance_across_A": "The shortest distance between an atom of the substrate and one of the film.", "interface_dipole_eV": "How far joining raises the film's levels against the substrate's, from where a common vacuum level puts them."}, "search": ["the learned potential PET-MAD, with D3's dispersion, relaxed 32 placings, and has a work of separation of 1.51 J/m² for this one", "AlGa₃N₄ ends, before relaxing and in one cell of its face, in AlGa₃N₄, AlGa₃N₄ at 1.6 Å", "Ta₂O₅ ends, before relaxing and in one cell of its face, in TaO₂, O₂ at 1.0 Å, TaO at 1.4 Å, TaO at 2.2 Å", "AlGa₃N₄'s indices are on its ordered cell's axes, and its (010) is the (11-20) face of its parent wurtzite"], "other_endings": [], "bonding": "shortest distance across 1.80 Å (O–Al, the film's atom first); contacts within 1.17 times their covalent radii and 0.7 Å of both atoms' shortest: O–Al 1.8 per nm² at 1.80–1.90 Å, O–Ga 3.6 per nm² at 1.92–2.14 Å, Ta–N 2.7 per nm² at 2.03–2.06 Å", "structure": {"cell_A": [[5.475, 0.0, 0.0], [0.002, 20.548, 0.0], [0.0, 0.0, 50.4]], "symbols": "Ga Ga Ga Al N N N N Ga Ga Ga Al N N N N Ga Ga Ga Al N N N N Ga Ga Ga Al N N N N Ga Ga Ga Al N N N N Ga Ga Ga Al N N N N Ga Ga Ga Al N N N N Ga Ga Ga Al N N N N Ga Ga Ga Al N N N N Ga Ga Ga Al N N N N Ga Ga Ga Al N N N N Ga Ga Ga Al N N N N Ga Ga Ga Al N N N N Ga Ga Ga Al N N N N Ga Ga Ga Al N N N N Ga Ga Ga Al N N N N Ga Ga Ga Al N N N N Ga Ga Ga Al N N N N Ga Ga Ga Al N N N N Ga Ga Ga Al N N N N Ga Ga Ga Al N N N N Ga Ga Ga Al N N N N Ga Ga Ga Al N N N N Ga Ga Ga Al N N N N O Ta O O O Ta O O Ta O O O Ta O O Ta O O O Ta O O Ta O O O Ta O O Ta O O O Ta O O Ta O O O Ta O O Ta O O O Ta O O Ta O O O Ta O O Ta O O O Ta O O Ta O O O Ta O O Ta O O O Ta O O Ta O O O Ta O O Ta O O O Ta O O Ta O O O Ta O O Ta O O O Ta O O Ta O O O Ta O O Ta O O O Ta O O Ta O O O Ta O O Ta O O O Ta O O Ta O O O Ta O O Ta O O O Ta O O Ta O O O Ta O O Ta O O O Ta O O Ta O O O Ta O", "substrate_atoms": 192, "positions_from_the_learned_potential_A": [[2.54, 5.03, 7.26], [1.08, 2.45, 7.27], [2.56, 20.45, 7.26], [1.09, 7.61, 7.29], [2.76, 3.22, 7.12], [0.88, 0.65, 7.01], [2.71, 8.36, 7.06], [0.9, 5.85, 7.05], [5.45, 10.28, 8.58], [3.67, 7.72, 8.59], [5.46, 5.15, 8.58], [3.66, 2.59, 8.61], [0.04, 8.32, 8.64], [3.65, 5.78, 8.62], [5.44, 3.2, 8.63], [3.65, 0.69, 8.62], [2.73, 5.14, 10.23], [0.92, 2.58, 10.23], [2.74, 0.01, 10.23], [0.92, 7.72, 10.23], [2.78, 3.17, 10.22], [0.9, 0.63, 10.2], [2.71, 8.34, 10.21], [0.91, 5.81, 10.2], [5.48, 10.27, 11.79], [3.65, 7.72, 11.79], [0.01, 5.16, 11.79], [3.65, 2.59, 11.79], [0.04, 8.31, 11.79], [3.65, 5.77, 11.79], [5.44, 3.21, 11.79], [3.66, 0.69, 11.79], [2.74, 5.14, 13.37], [0.91, 2.58, 13.37], [2.75, 0.02, 13.37], [0.92, 7.72, 13.37], [2.78, 3.17, 13.37], [0.91, 0.64, 13.37], [2.7, 8.34, 13.37], [0.92, 5.83, 13.37], [5.48, 10.27, 14.95], [3.65, 7.72, 14.95], [0.01, 5.16, 14.95], [3.65, 2.59, 14.95], [0.04, 8.31, 14.95], [3.65, 5.77, 14.95], [5.44, 3.21, 14.95], [3.66, 0.69, 14.95], [2.74, 5.14, 16.53], [0.91, 2.58, 16.53], [2.75, 0.02, 16.53], [0.92, 7.72, 16.53], [2.78, 3.17, 16.53], [0.91, 0.64, 16.53], [2.7, 8.34, 16.53], [0.92, 5.83, 16.53], [5.48, 10.27, 18.11], [3.65, 7.72, 18.11], [0.01, 5.16, 18.11], [3.65, 2.59, 18.11], [0.04, 8.31, 18.11], [3.65, 5.77, 18.11], [5.44, 3.21, 18.11], [3.66, 0.69, 18.11], [2.72, 5.14, 19.69], [0.91, 2.59, 19.68], [2.73, 0.03, 19.68], [0.91, 7.73, 19.71], [2.76, 3.19, 19.66], [0.9, 0.64, 19.68], [2.71, 8.35, 19.72], [0.91, 5.83, 19.7], [0.03, 10.27, 21.29], [3.64, 7.74, 21.34], [5.45, 5.15, 21.28], [3.63, 2.57, 21.24], [0.04, 8.32, 21.29], [3.62, 5.79, 21.29], [5.41, 3.2, 21.2], [3.63, 0.68, 21.24], [2.67, 5.05, 22.8], [0.85, 2.54, 22.82], [2.73, 0.06, 22.88], [0.87, 7.71, 22.93], [2.68, 3.12, 22.76], [0.88, 0.58, 22.85], [2.66, 8.37, 22.97], [0.88, 5.8, 22.89], [5.31, 10.19, 24.24], [3.67, 7.6, 24.47], [5.38, 4.91, 24.36], [3.57, 2.46, 24.36], [5.36, 8.38, 24.34], [3.59, 5.65, 24.41], [5.28, 3.08, 24.24], [3.56, 0.64, 24.43], [2.54, 15.3, 7.26], [1.08, 12.72, 7.27], [2.56, 10.17, 7.26], [1.09, 17.89, 7.29], [2.76, 13.49, 7.12], [0.88, 10.92, 7.01], [2.71, 18.64, 7.06], [0.9, 16.13, 7.05], [5.45, 0.0, 8.58], [3.67, 17.99, 8.59], [5.46, 15.43, 8.58], [3.67, 12.86, 8.61], [0.04, 18.6, 8.64], [3.65, 16.06, 8.62], [5.44, 13.48, 8.63], [3.65, 10.96, 8.62], [2.73, 15.41, 10.23], [0.92, 12.86, 10.23], [2.74, 10.29, 10.23], [0.92, 17.99, 10.23], [2.78, 13.45, 10.22], [0.9, 10.91, 10.2], [2.71, 18.61, 10.21], [0.91, 16.09, 10.2], [5.48, 20.55, 11.79], [3.65, 17.99, 11.79], [0.01, 15.43, 11.79], [3.65, 12.86, 11.79], [0.04, 18.59, 11.79], [3.65, 16.05, 11.79], [5.44, 13.48, 11.79], [3.66, 10.96, 11.79], [2.74, 15.41, 13.37], [0.92, 12.86, 13.37], [2.75, 10.29, 13.37], [0.92, 18.0, 13.37], [2.78, 13.45, 13.37], [0.91, 10.91, 13.37], [2.7, 18.62, 13.37], [0.92, 16.1, 13.37], [5.48, 20.55, 14.95], [3.65, 17.99, 14.95], [0.01, 15.43, 14.95], [3.65, 12.86, 14.95], [0.04, 18.59, 14.95], [3.65, 16.05, 14.95], [5.44, 13.48, 14.95], [3.66, 10.96, 14.95], [2.74, 15.41, 16.53], [0.92, 12.86, 16.53], [2.75, 10.29, 16.53], [0.92, 18.0, 16.53], [2.78, 13.45, 16.53], [0.91, 10.91, 16.53], [2.7, 18.62, 16.53], [0.92, 16.1, 16.53], [5.48, 20.55, 18.11], [3.65, 17.99, 18.11], [0.01, 15.43, 18.11], [3.65, 12.86, 18.11], [0.04, 18.59, 18.11], [3.65, 16.05, 18.11], [5.44, 13.48, 18.11], [3.66, 10.96, 18.11], [2.74, 15.4, 19.68], [0.94, 12.86, 19.69], [2.77, 10.3, 19.72], [0.91, 17.99, 19.68], [2.8, 13.44, 19.7], [0.93, 10.91, 19.7], [2.69, 18.63, 19.66], [0.93, 16.1, 19.68], [5.44, 0.01, 21.26], [3.65, 18.0, 21.19], [0.02, 15.44, 21.27], [3.71, 12.87, 21.28], [0.02, 18.6, 21.25], [3.66, 16.07, 21.21], [0.03, 13.49, 21.26], [3.68, 10.96, 21.35], [2.73, 15.45, 22.81], [1.02, 12.94, 22.88], [2.75, 10.34, 22.97], [0.92, 18.05, 22.82], [2.87, 13.52, 22.83], [0.95, 10.98, 22.92], [2.68, 18.66, 22.78], [0.95, 16.19, 22.82], [5.32, 0.11, 24.4], [3.74, 17.86, 24.08], [0.0, 15.5, 24.35], [3.94, 13.17, 24.34], [0.01, 18.61, 24.43], [3.66, 16.07, 24.31], [0.19, 13.67, 24.35], [3.76, 11.28, 24.55], [1.07, 6.79, 43.39], [5.26, 1.78, 42.82], [5.38, 3.62, 43.28], [2.36, 4.06, 42.37], [1.47, 1.56, 42.27], [0.79, 5.25, 42.21], [4.1, 1.9, 41.43], [4.68, 5.85, 41.38], [2.46, 2.85, 40.92], [1.92, 6.16, 40.88], [0.69, 3.71, 40.51], [3.47, 4.05, 39.82], [3.5, 6.26, 39.85], [2.0, 1.25, 39.77], [4.82, 1.72, 38.8], [5.23, 3.6, 38.76], [5.21, 5.78, 38.72], [2.49, 6.02, 38.05], [1.31, 3.63, 37.79], [4.43, 0.29, 37.62], [4.05, 3.82, 37.25], [2.89, 1.0, 36.86], [2.52, 4.54, 36.49], [0.16, 1.19, 36.32], [0.81, 5.65, 36.06], [3.55, 5.9, 35.42], [1.72, 1.22, 35.32], [2.12, 3.11, 35.27], [4.9, 3.53, 34.38], [5.3, 5.42, 34.34], [3.46, 0.74, 34.23], [0.73, 0.98, 33.59], [1.38, 5.44, 33.33], [4.5, 2.1, 33.16], [4.12, 5.63, 32.8], [2.96, 2.81, 32.4], [2.58, 6.35, 32.04], [0.22, 3.0, 31.86], [4.53, 0.61, 31.6], [1.83, 0.85, 30.91], [1.78, 3.1, 30.91], [2.23, 4.93, 30.79], [5.11, 5.29, 29.78], [3.45, 0.32, 29.88], [3.58, 2.63, 29.78], [0.95, 2.91, 29.14], [5.14, 0.36, 28.89], [4.6, 3.76, 28.73], [2.47, 0.79, 28.27], [3.37, 4.84, 27.77], [0.72, 1.21, 27.66], [0.72, 5.32, 26.02], [5.04, 2.67, 27.2], [2.62, 3.28, 25.63], [2.54, 5.07, 26.06], [2.65, 7.23, 26.1], [2.9, 13.64, 43.39], [1.61, 8.63, 42.82], [1.73, 10.47, 43.28], [4.19, 10.91, 42.37], [3.3, 8.41, 42.27], [2.61, 12.1, 42.21], [0.45, 8.75, 41.43], [1.03, 12.7, 41.38], [4.28, 9.7, 40.92], [3.75, 13.01, 40.88], [2.52, 10.56, 40.51], [5.3, 10.9, 39.82], [5.33, 13.11, 39.85], [3.82, 8.1, 39.77], [1.18, 8.57, 38.8], [1.58, 10.45, 38.76], [1.56, 12.63, 38.72], [4.31, 12.87, 38.05], [3.14, 10.48, 37.79], [0.78, 7.14, 37.62], [0.4, 10.67, 37.25], [4.72, 7.85, 36.86], [4.34, 11.39, 36.49], [1.98, 8.04, 36.32], [2.64, 12.5, 36.06], [5.38, 12.75, 35.42], [3.54, 8.07, 35.32], [3.94, 9.96, 35.27], [1.25, 10.38, 34.38], [1.65, 12.27, 34.34], [5.28, 7.59, 34.23], [2.55, 7.83, 33.59], [3.21, 12.29, 33.33], [0.85, 8.95, 33.16], [0.47, 12.48, 32.8], [4.79, 9.66, 32.4], [4.41, 13.2, 32.04], [2.05, 9.85, 31.86], [0.88, 7.46, 31.6], [3.62, 7.68, 30.97], [3.6, 9.91, 30.9], [4.03, 11.78, 30.82], [1.33, 12.21, 29.85], [5.33, 7.19, 29.87], [5.33, 9.43, 29.82], [2.63, 9.8, 29.18], [1.45, 7.18, 28.86], [0.78, 10.67, 28.65], [4.19, 7.53, 28.41], [4.75, 11.62, 27.97], [2.56, 8.25, 27.69], [1.8, 11.74, 27.2], [0.94, 9.33, 27.35], [3.54, 9.59, 26.62], [3.47, 11.43, 26.6], [3.75, 13.54, 26.18], [4.72, 20.49, 43.39], [3.44, 15.48, 42.82], [3.56, 17.32, 43.28], [0.54, 17.76, 42.37], [5.12, 15.26, 42.27], [4.44, 18.95, 42.21], [2.27, 15.6, 41.43], [2.86, 19.55, 41.38], [0.63, 16.55, 40.92], [0.1, 19.86, 40.88], [4.34, 17.41, 40.51], [1.65, 17.75, 39.82], [1.68, 19.96, 39.85], [0.17, 14.95, 39.77], [3.0, 15.42, 38.8], [3.41, 17.3, 38.76], [3.38, 19.48, 38.72], [0.66, 19.72, 38.05], [4.96, 17.33, 37.79], [2.61, 13.99, 37.62], [2.23, 17.52, 37.25], [1.07, 14.7, 36.86], [0.69, 18.24, 36.49], [3.81, 14.89, 36.32], [4.46, 19.35, 36.06], [1.73, 19.6, 35.42], [5.37, 14.92, 35.32], [0.29, 16.81, 35.27], [3.07, 17.23, 34.38], [3.47, 19.12, 34.34], [1.63, 14.44, 34.23], [4.38, 14.68, 33.59], [5.03, 19.14, 33.33], [2.67, 15.8, 33.16], [2.29, 19.33, 32.8], [1.14, 16.51, 32.4], [0.76, 20.05, 32.04], [3.87, 16.7, 31.86], [2.7, 14.31, 31.6], [5.47, 14.58, 30.93], [5.43, 16.75, 30.88], [0.38, 18.64, 30.82], [3.19, 19.05, 29.8], [1.62, 14.03, 29.84], [1.73, 16.33, 29.75], [4.55, 16.6, 29.11], [3.29, 14.08, 28.87], [2.79, 17.44, 28.62], [0.5, 14.35, 28.28], [1.38, 18.44, 27.78], [4.31, 14.86, 27.5], [3.99, 18.55, 27.15], [2.91, 16.15, 27.24], [0.05, 16.3, 26.3], [0.11, 18.2, 26.42], [0.54, 0.04, 26.2]], "relaxed_positions_A": [[2.54, 5.03, 7.26], [1.08, 2.45, 7.27], [2.56, 20.45, 7.26], [1.09, 7.61, 7.29], [2.76, 3.22, 7.12], [0.88, 0.65, 7.01], [2.71, 8.36, 7.06], [0.9, 5.85, 7.05], [5.45, 10.28, 8.58], [3.67, 7.72, 8.59], [5.46, 5.15, 8.58], [3.66, 2.59, 8.61], [0.04, 8.32, 8.64], [3.65, 5.78, 8.62], [5.44, 3.2, 8.63], [3.65, 0.69, 8.62], [2.73, 5.14, 10.23], [0.92, 2.58, 10.23], [2.74, 0.01, 10.23], [0.92, 7.72, 10.23], [2.78, 3.17, 10.22], [0.9, 0.63, 10.2], [2.71, 8.34, 10.21], [0.91, 5.81, 10.2], [5.48, 10.27, 11.79], [3.65, 7.72, 11.79], [0.01, 5.16, 11.79], [3.65, 2.59, 11.79], [0.04, 8.31, 11.79], [3.65, 5.77, 11.79], [5.44, 3.21, 11.79], [3.66, 0.69, 11.79], [2.74, 5.14, 13.37], [0.91, 2.58, 13.37], [2.75, 0.02, 13.37], [0.92, 7.72, 13.37], [2.78, 3.17, 13.37], [0.91, 0.64, 13.37], [2.7, 8.34, 13.37], [0.92, 5.83, 13.37], [5.48, 10.27, 14.95], [3.65, 7.72, 14.95], [0.01, 5.16, 14.95], [3.65, 2.59, 14.95], [0.04, 8.31, 14.95], [3.65, 5.77, 14.95], [5.44, 3.21, 14.95], [3.66, 0.69, 14.95], [2.74, 5.14, 16.53], [0.91, 2.58, 16.53], [2.75, 0.02, 16.53], [0.92, 7.72, 16.53], [2.78, 3.17, 16.53], [0.91, 0.64, 16.53], [2.7, 8.34, 16.53], [0.92, 5.83, 16.53], [5.48, 10.27, 18.11], [3.65, 7.72, 18.11], [0.01, 5.16, 18.11], [3.65, 2.59, 18.11], [0.04, 8.31, 18.11], [3.65, 5.77, 18.11], [5.44, 3.21, 18.11], [3.66, 0.69, 18.11], [2.73, 5.14, 19.69], [0.91, 2.58, 19.68], [2.73, 0.03, 19.68], [0.91, 7.72, 19.71], [2.76, 3.18, 19.67], [0.9, 0.64, 19.69], [2.71, 8.35, 19.72], [0.91, 5.83, 19.71], [0.03, 10.26, 21.3], [3.63, 7.73, 21.33], [5.45, 5.14, 21.28], [3.62, 2.57, 21.24], [0.04, 8.31, 21.29], [3.62, 5.79, 21.3], [5.4, 3.19, 21.21], [3.63, 0.67, 21.25], [2.66, 5.03, 22.8], [0.84, 2.53, 22.83], [2.72, 0.05, 22.88], [0.86, 7.7, 22.93], [2.68, 3.11, 22.77], [0.88, 0.57, 22.86], [2.66, 8.36, 22.97], [0.87, 5.79, 22.91], [5.33, 10.19, 24.27], [3.66, 7.57, 24.46], [5.38, 4.87, 24.37], [3.58, 2.46, 24.36], [5.35, 8.37, 24.34], [3.59, 5.62, 24.42], [5.3, 3.04, 24.29], [3.55, 0.62, 24.45], [2.54, 15.3, 7.26], [1.08, 12.72, 7.27], [2.56, 10.17, 7.26], [1.09, 17.89, 7.29], [2.76, 13.49, 7.12], [0.88, 10.92, 7.01], [2.71, 18.64, 7.06], [0.9, 16.13, 7.05], [5.45, 0.0, 8.58], [3.67, 17.99, 8.59], [5.46, 15.43, 8.58], [3.67, 12.86, 8.61], [0.04, 18.6, 8.64], [3.65, 16.06, 8.62], [5.44, 13.48, 8.63], [3.65, 10.96, 8.62], [2.73, 15.41, 10.23], [0.92, 12.86, 10.23], [2.74, 10.29, 10.23], [0.92, 17.99, 10.23], [2.78, 13.45, 10.22], [0.9, 10.91, 10.2], [2.71, 18.61, 10.21], [0.91, 16.09, 10.2], [5.48, 20.55, 11.79], [3.65, 17.99, 11.79], [0.01, 15.43, 11.79], [3.65, 12.86, 11.79], [0.04, 18.59, 11.79], [3.65, 16.05, 11.79], [5.44, 13.48, 11.79], [3.66, 10.96, 11.79], [2.74, 15.41, 13.37], [0.92, 12.86, 13.37], [2.75, 10.29, 13.37], [0.92, 18.0, 13.37], [2.78, 13.45, 13.37], [0.91, 10.91, 13.37], [2.7, 18.62, 13.37], [0.92, 16.1, 13.37], [5.48, 20.55, 14.95], [3.65, 17.99, 14.95], [0.01, 15.43, 14.95], [3.65, 12.86, 14.95], [0.04, 18.59, 14.95], [3.65, 16.05, 14.95], [5.44, 13.48, 14.95], [3.66, 10.96, 14.95], [2.74, 15.41, 16.53], [0.92, 12.86, 16.53], [2.75, 10.29, 16.53], [0.92, 18.0, 16.53], [2.78, 13.45, 16.53], [0.91, 10.91, 16.53], [2.7, 18.62, 16.53], [0.92, 16.1, 16.53], [5.48, 20.55, 18.11], [3.65, 17.99, 18.11], [0.01, 15.43, 18.11], [3.65, 12.86, 18.11], [0.04, 18.59, 18.11], [3.65, 16.05, 18.11], [5.44, 13.48, 18.11], [3.66, 10.96, 18.11], [2.74, 15.4, 19.68], [0.93, 12.86, 19.69], [2.76, 10.29, 19.72], [0.91, 17.99, 19.68], [2.8, 13.44, 19.7], [0.92, 10.91, 19.71], [2.69, 18.62, 19.67], [0.93, 16.1, 19.69], [5.44, 0.01, 21.26], [3.65, 17.99, 21.2], [0.01, 15.44, 21.27], [3.71, 12.87, 21.27], [0.02, 18.59, 21.25], [3.66, 16.06, 21.22], [0.03, 13.48, 21.26], [3.68, 10.95, 21.35], [2.73, 15.45, 22.81], [1.02, 12.93, 22.88], [2.75, 10.32, 22.97], [0.92, 18.05, 22.82], [2.87, 13.51, 22.83], [0.95, 10.97, 22.92], [2.68, 18.64, 22.79], [0.95, 16.18, 22.83], [5.31, 0.1, 24.39], [3.7, 17.85, 24.12], [0.0, 15.49, 24.35], [3.94, 13.17, 24.33], [-0.01, 18.59, 24.43], [3.65, 16.05, 24.34], [0.19, 13.66, 24.36], [3.76, 11.28, 24.56], [1.1, 6.81, 43.39], [5.29, 1.8, 42.82], [5.41, 3.64, 43.28], [2.39, 4.08, 42.37], [1.5, 1.58, 42.27], [0.82, 5.27, 42.22], [4.12, 1.92, 41.43], [4.71, 5.87, 41.38], [2.48, 2.87, 40.92], [1.95, 6.18, 40.88], [0.72, 3.73, 40.52], [3.5, 4.07, 39.82], [3.53, 6.28, 39.85], [2.02, 1.27, 39.77], [4.85, 1.74, 38.8], [5.26, 3.62, 38.76], [5.24, 5.8, 38.72], [2.51, 6.04, 38.05], [1.34, 3.65, 37.79], [4.46, 0.31, 37.62], [4.08, 3.84, 37.26], [2.92, 1.02, 36.86], [2.54, 4.56, 36.49], [0.18, 1.21, 36.32], [0.84, 5.67, 36.06], [3.58, 5.91, 35.42], [1.74, 1.24, 35.32], [2.14, 3.13, 35.27], [4.92, 3.55, 34.38], [5.32, 5.44, 34.34], [3.48, 0.76, 34.23], [0.75, 1.0, 33.59], [1.41, 5.46, 33.33], [4.52, 2.12, 33.16], [4.14, 5.65, 32.8], [2.99, 2.83, 32.4], [2.61, 6.37, 32.04], [0.25, 3.02, 31.86], [4.55, 0.63, 31.61], [1.84, 0.87, 30.93], [1.81, 3.11, 30.9], [2.25, 4.95, 30.79], [5.13, 5.31, 29.8], [3.47, 0.34, 29.87], [3.59, 2.64, 29.8], [0.97, 2.92, 29.14], [5.17, 0.39, 28.89], [4.61, 3.78, 28.74], [2.48, 0.8, 28.29], [3.37, 4.84, 27.8], [0.73, 1.22, 27.64], [0.72, 5.29, 26.06], [5.03, 2.67, 27.21], [2.63, 3.27, 25.64], [2.54, 5.06, 26.07], [2.64, 7.22, 26.11], [2.92, 13.66, 43.39], [1.64, 8.65, 42.82], [1.76, 10.49, 43.28], [4.22, 10.93, 42.37], [3.33, 8.43, 42.27], [2.64, 12.12, 42.22], [0.47, 8.77, 41.43], [1.06, 12.72, 41.38], [4.31, 9.71, 40.92], [3.77, 13.03, 40.88], [2.54, 10.58, 40.52], [5.33, 10.92, 39.82], [5.36, 13.13, 39.85], [3.85, 8.12, 39.77], [1.2, 8.59, 38.8], [1.61, 10.47, 38.76], [1.59, 12.65, 38.72], [4.34, 12.89, 38.05], [3.17, 10.5, 37.79], [0.81, 7.16, 37.62], [0.43, 10.69, 37.26], [4.75, 7.87, 36.86], [4.37, 11.41, 36.49], [2.01, 8.06, 36.32], [2.66, 12.52, 36.06], [5.41, 12.76, 35.42], [3.57, 8.09, 35.32], [3.97, 9.98, 35.27], [1.27, 10.4, 34.38], [1.67, 12.29, 34.34], [5.31, 7.61, 34.23], [2.58, 7.85, 33.59], [3.23, 12.31, 33.33], [0.87, 8.97, 33.16], [0.5, 12.5, 32.8], [4.81, 9.68, 32.4], [4.44, 13.22, 32.04], [2.08, 9.87, 31.86], [0.9, 7.48, 31.61], [3.64, 7.7, 30.99], [3.63, 9.93, 30.88], [4.05, 11.81, 30.82], [1.36, 12.24, 29.85], [5.36, 7.21, 29.85], [5.35, 9.44, 29.82], [2.64, 9.81, 29.19], [1.47, 7.2, 28.87], [0.8, 10.7, 28.65], [4.19, 7.54, 28.42], [4.76, 11.62, 27.99], [2.58, 8.27, 27.66], [1.82, 11.75, 27.2], [0.95, 9.34, 27.34], [3.56, 9.61, 26.63], [3.49, 11.46, 26.59], [3.75, 13.55, 26.19], [4.75, 20.51, 43.39], [3.46, 15.5, 42.82], [3.59, 17.34, 43.28], [0.57, 17.78, 42.37], [5.15, 15.28, 42.27], [4.47, 18.97, 42.22], [2.3, 15.62, 41.43], [2.89, 19.57, 41.38], [0.66, 16.56, 40.92], [0.12, 19.88, 40.88], [4.37, 17.43, 40.52], [1.68, 17.77, 39.82], [1.71, 19.98, 39.85], [0.2, 14.97, 39.77], [3.03, 15.44, 38.8], [3.44, 17.32, 38.76], [3.41, 19.5, 38.72], [0.69, 19.74, 38.05], [4.99, 17.35, 37.79], [2.63, 14.01, 37.62], [2.25, 17.54, 37.26], [1.1, 14.72, 36.86], [0.72, 18.26, 36.49], [3.84, 14.91, 36.32], [4.49, 19.37, 36.06], [1.76, 19.61, 35.42], [5.39, 14.94, 35.32], [0.32, 16.83, 35.27], [3.1, 17.25, 34.38], [3.5, 19.14, 34.34], [1.66, 14.46, 34.23], [4.41, 14.7, 33.59], [5.06, 19.16, 33.33], [2.7, 15.82, 33.16], [2.32, 19.35, 32.8], [1.16, 16.53, 32.4], [0.79, 20.07, 32.04], [3.9, 16.72, 31.86], [2.73, 14.33, 31.61], [5.48, 14.59, 30.94], [5.45, 16.76, 30.87], [0.4, 18.66, 30.82], [3.21, 19.07, 29.82], [1.65, 14.06, 29.82], [1.74, 16.34, 29.76], [4.56, 16.62, 29.12], [3.29, 14.12, 28.85], [2.8, 17.47, 28.61], [0.5, 14.37, 28.29], [1.37, 18.44, 27.81], [4.34, 14.9, 27.45], [3.96, 18.56, 27.17], [2.91, 16.16, 27.25], [0.03, 16.34, 26.32], [0.09, 18.26, 26.43], [0.53, -0.01, 26.23]], "largest_force_eV_per_A": 0.031}, "notes_on_the_results": {"warnings": ["The joined cell has rearranged, moving an atom of O in Ta₂O₅ by 1.5 Å, and another search could end elsewhere.", "The crystals have begun to react or mix, and the values include that. These atoms have lost at least half of their shortest bonds to their own crystal, and are bonded to the other: 1 O of Ta₂O₅ (from Ta to Ga).", "Alone, the slab of Ta₂O₅ has rearranged, moving an atom of O by 2.3 Å. Its bare levels are that slab's, and the work is measured against it."]}, "run_times": ["structure search with the learned potential PET-MAD and D3 (360 atoms): 1,294 s on 16 vCPUs (AMD EPYC).", "r²SCAN+rVV10 potentials and edges of a bulk crystal in our DFT code, 2 runs (8 to 14 atoms): 8 to 9 s each on 16 vCPUs (Intel Xeon).", "HSE06 band edges of a bulk crystal in our DFT code, 2 runs (8 to 14 atoms): 10 to 14 s each on 16 vCPUs (AMD EPYC, Intel Xeon).", "r²SCAN+rVV10 relaxation of a slab in our DFT code (360 atoms): 2,036 s on 60 vCPUs (Intel Xeon).", "r²SCAN+rVV10 single point of a slab in our DFT code (360 atoms): 552 s on 60 vCPUs (Intel Xeon).", "r²SCAN+rVV10 relaxation of a slab in our DFT code, 2 runs (168 to 192 atoms): 227 to 286 s each on 16 vCPUs (AMD EPYC, Intel Xeon).", "r²SCAN+rVV10 single point of a slab in our DFT code, 2 runs (168 to 192 atoms): 307 to 340 s each on 16 vCPUs (AMD EPYC, Intel Xeon)."]}